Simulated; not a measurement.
{"property": "binding of a point defect to a dislocation", "host": "Ta", "host_structure": "bcc", "dislocation": "1/2⟨111⟩ screw dislocation", "burgers_vector": "1/2⟨111⟩, 2.84 Å long", "line": "⟨111⟩", "defect": "Sb in place of Ta", "series": ["Substitutes for Ta, and its vacancy, at the 1/2⟨111⟩ screw dislocation in Ta, by defect", "Sb in place of Ta at the dislocations of Ta, by dislocation", "Substitutional Sb at the 1/2⟨111⟩ screw dislocation in bcc elements, by host"], "definition": "The defect's energy in the perfect crystal less that at its best place found at the core, each over the same cell without it, so that a positive value means attraction. The defect is defined by the atoms added and removed, and may take any shape.", "cell": "A periodic cell of 405 atoms, 8.5 Å long along the line, has two straight dislocations of opposite sign. Each lies 20 Å from the nearest other, and the cell was strained to cancel its mean normal stresses across the line, which leaves shear stresses of up to 0.2 GPa. One dislocation takes the defect.", "method": "Plane-wave PAW DFT in our DFT code, at 0 K, with no vibrations or spin–orbit coupling. Every run has a cutoff of 330 eV (the middle of its fade, and below the program's default for many elements), with our DFT code's larger frozen core for Ta, and Gaussian smearing of 0.25 eV. PBEsol relaxed the structures, at its own lattice. The values in r²SCAN and RPBE are single points on those, scaled to each one's own volume. Each supercell's energy follows our DFT code's search for lower electronic states, magnetic ones included. The reference is a perfect supercell of 216 atoms with the same length along the line. Forces are under 0.02 eV/Å, with the atoms over 11 Å across the line from the defect held, on a 1×1×2 k-mesh that is shifted by a quarter step. Half-shifted meshes of 2×2×7 and 3×3×7 in the two cells, run from the same moments with no new search, change PBEsol's binding by -0.04 eV, which is added to each method's value. They also decide between places within 0.08 eV.", "search": "At the core the learned potential PET-MAD made 29 relaxations, from unlike sites and from random leaps. DFT relaxed 5 structures: the lowest of those and some sites picked for their strain or bonding. The perfect crystal was searched likewise, with 1 in DFT.", "known_errors": "This kind of calculation narrowly missed its check against measurements. r²SCAN gave 9 of 13 bindings within a factor of 1.5 (median error 18%), while H in Al, N in Fe, O in Ta and Ag in Al were 36 to 70% too weak. Differences between like cases had 13 of 16 signs right, but a median error of 53%, where 50% was allowed. That covers only the hosts Al, Fe, Ni, Cu, Ag, Ta and W. In a test with embedded-atom potentials, this cell bound a vacancy 1% more strongly in W and 7% more strongly in Fe than a cell over twice as wide. In 5 DFT repeats, a line at least half as long again changed the binding by 0.015 eV (3%) on average. In 11 random cases, a search twice as wide and from another seed changed none by over 0.03 eV (3%). On nine bindings in Al, Cu, Mo and W, eight of them in smaller cells, r²SCAN in VASP differed by 0.012 eV (2%) on average, and by at most 0.035 eV (9%). On 27 in Al, Nb and Ta it differed by 0.029 eV (4%) on average, and most for Fe, whose moments differed too: by 0.12 eV (14%) in Ta, and by 0.23 eV in Nb, where our DFT code found no binding. In 58 tests of r²SCAN, PBEsol and RPBE on small cells, these settings gave forces within 0.5% of those at 600 eV with the default cores.", "doubts": ["Some of these results are doubtful; see the notes after them."], "binding_energy_eV": {"PBEsol": 0.22, "r²SCAN": 0.22, "RPBE": 0.24}, "agreement": "All find attraction. They span 0.02 eV, or 9% of their mean size.", "by_place": {"about": "PBEsol's binding at each unlike place that it relaxed, on the relaxations' mesh, plus the finer meshes' change of the best place's binding. So the other rows can be 0.1 eV off.", "columns": ["x from the core's middle (Å)", "y", "the clean site's volume (% over the crystal's)", "nearest atoms", "binding (eV)"], "rows": [[2.6, 1.5, 0.6, "12 Ta at 2.81–3.26 Å", 0.22], [-0.4, 1.5, 2.5, "12 Ta at 2.80–3.28 Å", 0.14], [-1.6, -1.1, 2.4, "12 Ta at 2.80–3.32 Å", 0.08], [-9.6, -10.2, 0.1, "14 Ta at 2.88–3.32 Å", -0.04, "between the dislocations"], [-1.5, -5.7, -0.3, "14 Ta at 2.86–3.54 Å", -0.12]]}, "structures_in_PBEsol": {"about": "Of the main states. Atoms are given in Å from the guest, with z along the line, and at the core y normal to {110}. The crystal's nearest neighbours are 2.84 Å apart. A Löwdin charge depends on its basis, and suits only a comparison of the two places.", "clean_core": {"atoms_unlike_the_crystal's_by_common_neighbour_analysis_in_2.84_ang_of_line": {"other": 3}}, "at_the_core": {"ang_from_the_core's_middle": 3.0, "clean_site's_Voronoi_volume_percent_over_the_crystal's": 0.6, "nearest_atoms": "12 Ta at 2.81–3.26 Å", "ang_off_its_site": 0.11, "host_atoms_that_moved_over_0.3_bonds": 0, "Lowdin_charge_e": 0.07, "moment_added_to_the_cell_muB": 0.0, "atoms": ["Sb 0.00 0.00 0.00", "Ta 2.67 -0.07 0.88", "Ta 1.29 2.35 -0.87", "Ta -0.15 -0.05 2.84", "Ta -0.13 -0.10 -2.85", "Ta -1.49 -2.43 0.36", "Ta -2.85 -0.07 -0.33", "Ta 1.17 -2.43 -1.35", "Ta -1.51 2.23 1.35", "Ta 1.17 -2.38 1.53", "Ta -1.47 2.21 -1.53", "Ta 2.57 -0.08 -2.00", "Ta 1.22 2.26 2.01", "Ta -1.56 -2.52 -2.52", "Ta -2.96 -0.08 2.54"]}, "in_the_perfect_crystal": {"nearest_atoms": "14 Ta at 2.88–3.29 Å", "ang_off_its_site": 0.0, "host_atoms_that_moved_over_0.3_bonds": 0, "Lowdin_charge_e": 0.06, "moment_added_to_the_cell_muB": 0.0, "atoms": ["Sb 0.00 0.00 0.00", "Ta 0.00 0.00 -2.88", "Ta 0.00 0.00 2.88", "Ta -1.38 2.37 0.97", "Ta 1.38 -2.37 -0.97", "Ta -2.75 0.00 -0.97", "Ta 2.75 -0.01 0.97", "Ta 1.38 2.38 -0.98", "Ta -1.38 -2.38 0.98", "Ta 1.34 2.33 1.89", "Ta -1.34 -2.33 -1.89", "Ta -1.34 2.33 -1.90", "Ta 1.34 -2.33 1.90", "Ta -2.69 0.00 1.90", "Ta 2.69 0.00 -1.90"]}}, "notes_on_the_results": {"doubts": ["The other methods borrow the main one's correction for the k-mesh. For this guest their difference from it changes between perfect supercells, so their bindings may be a tenth or more off."]}, "run_times": ["PBEsol relaxation of the host alone in the dipole's cell, with a search for lower electronic states, in our DFT code (405 atoms): 93 s on one H100.", "a search of a defect's sites and shapes, with the learned potential PET-MAD, 2 runs (216 to 405 atoms): 76 to 92 s each on 16 vCPUs (Intel Xeon).", "PBEsol relaxation of the defect in the dipole's cell, with a search for lower electronic states, in our DFT code, 5 runs (405 atoms): 76 to 90 s each on one H100.", "PBEsol single point of the host alone in the dipole's cell, on a finer mesh, in our DFT code (405 atoms): 29 s on one H200.", "PBEsol single point of the defect in the dipole's cell, on a finer mesh, in our DFT code, 2 runs (405 atoms): 28 s each on one H100.", "r²SCAN single point of the defect in the dipole's cell, with a search for lower electronic states, in our DFT code (405 atoms): 122 s on one H100.", "r²SCAN single point of the host alone in the dipole's cell, with a search for lower electronic states, in our DFT code (405 atoms): 117 s on one H200.", "RPBE single point of the defect in the dipole's cell, with a search for lower electronic states, in our DFT code (405 atoms): 63 s on one H100.", "RPBE single point of the host alone in the dipole's cell, with a search for lower electronic states, in our DFT code (405 atoms): 63 s on one H200.", "PBEsol relaxation of the host alone in the perfect supercell, with a search for lower electronic states, in our DFT code (216 atoms): 680 s on 16 vCPUs (AMD EPYC).", "PBEsol relaxation of the defect in the perfect supercell, with a search for lower electronic states, in our DFT code (216 atoms): 27 s on one H100.", "PBEsol single point of the host alone in the perfect supercell, on a finer mesh, in our DFT code (216 atoms): 20 s on one H200.", "PBEsol single point of the defect in the perfect supercell, on a finer mesh, in our DFT code (216 atoms): 19 s on one H100.", "r²SCAN single point of the defect in the perfect supercell, with a search for lower electronic states, in our DFT code (216 atoms): 40 s on one H100.", "r²SCAN single point of the host alone in the perfect supercell, with a search for lower electronic states, in our DFT code (216 atoms): 1,587 s on 16 vCPUs (AMD EPYC).", "RPBE single point of the defect in the perfect supercell, with a search for lower electronic states, in our DFT code (216 atoms): 25 s on one H100.", "RPBE single point of the host alone in the perfect supercell, with a search for lower electronic states, in our DFT code (216 atoms): 688 s on 16 vCPUs (AMD EPYC)."]}